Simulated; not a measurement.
{"formula": "LaZn2Sn2", "space_group": "Cmcm", "property": "Bader charges", "method": {"name": "r²SCAN, with Bader's analysis of the density", "program": "our DFT code", "known_error": "In our tests on over 100 crystals, our DFT code's and VASP's mean charges of an element differed by 0.01 e in the median, and by about 0.3 e at most, in perchlorates, where our DFT code's match a calculation with all the electrons."}, "notes": ["Sites are numbered by element in the order of the structure's list, and are given only where an element's atoms differ by 0.05 e or more.", "A Bader charge is not an oxidation state: in a salt it's usually smaller, and in an alloy it also counts how the atoms share the space.", "Our own script averages the atoms' charges, and gives any maximum of the density on a bond between two like atoms of a non-metal or metalloid to those atoms.", "Electrons between the atoms, as in an electride, count as an atom's unless the density has a maximum there.", "The values leave out spin–orbit coupling."], "caution": "The crystal's structure or ground state is in some doubt; see the notes after the results.", "values": {"mean_charges_e": {"La": 1.35, "Zn": -0.1, "Sn": -0.57}, "charges_of_unlike_sites_e": {"Zn1": -0.05, "Zn2": -0.15}, "mean_basin_volumes_Å3": {"La": 23.4, "Zn": 16.6, "Sn": 30.4}}, "structure": {"cell": {"a": 4.438, "b": 23.634, "c": 4.478}, "sites": [["La", "4c", 0, 0.1394, 0.25], ["Zn", "4c", 0, 0.533, 0.25], ["Zn", "4c", 0, 0.9718, 0.25], ["Sn", "4c", 0, 0.3964, 0.25], ["Sn", "4c", 0, 0.7504, 0.25]], "relaxed_in": "r²SCAN", "starting_structure": "a guess, made by putting other elements into a known structure and scaling its cell"}, "ground_state": {"method": "r²SCAN", "program": "our DFT code", "energy_above_hull_meV_per_atom": 76, "magnetic_order": "none"}, "notes_on_the_results": {"notes": ["The remaining notes are on the crystal's structure and ground state.", "The crystal's relaxation moved far from the starting structure."]}, "run_times": {"this_property": ["Our DFT code, r²SCAN single point with Bader charges (10 atoms, 432 k-points): 79 s on 4 vCPUs (Intel Xeon)."]}}